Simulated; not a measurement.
{"material": "P2₁/m HfS₃(001) on P-3m1 ThCu₂P₂(0001)", "family": "junctions of semiconductors and insulators", "design": {"substrate": "ThCu2P2", "film": "HfS3", "fit": 1}, "method": "One abrupt interface between two stoichiometric slabs in vacuum, at 0 K, with the film strained to the substrate. Indices are on the axes of each space group's standard setting. Each crystal was relaxed beforehand in r²SCAN+rVV10 in VASP. The learned potential PET-MAD ranked its faces and endings, and with D3 chose the arrangement, and but for magnetic metals and some other magnets set the film's thinning and inner displacements and each slab's far face, which DFT holds as they are. r²SCAN+rVV10 in our DFT code (PAW, 480 eV, dipole correction) relaxed up to 6 Å on each side of the interface, and the same atoms of each slab alone, for up to three pairs of endings. The values are those of the pair with the highest work of separation less the cost of its two cuts, which is the potential's less what the bare slabs gain in DFT. Band edges are those of the unstrained bulk crystals in HSE06, plus any spin–orbit shift from r²SCAN in VASP, lined up by the atoms' potentials in each slab's middle, and followed to the interface along any field there.", "check_against_measurements": {"summary": "The valence offsets were compared with published measurements on 103 pairs, whatever face was measured, and the conduction offsets on 40, many of them derived from measured gaps. They were 0.91 and 0.93 eV off (root mean square). Half of the valence offsets were within 0.38 eV, but 19 missed by over 1 eV, and the worst by 3.9 eV. Sorted afterwards, those with a face that is said to be made neutral by a partly filled plane, or with a warning of a field, did no better than predicting no change, and those with a gap of over 6 eV were about 1.2 eV off. The work and the dipole are unchecked. About a fifth of the library was added after this comparison: most of its magnets, ordered alloys and semimetals, every crystal of over 24 atoms, and those with Pr, Nd or a noble gas.", "properties": {"valence offset": {"bar": "missed, with a mean error in a change of 0.92 eV, against a bar of 0.35 and 1.76 for predicting no change", "least_change_taken_as_resolved": "0.95 eV"}, "conduction offset": {"bar": "missed, with a mean error in a change of 0.70 eV, against a bar of 0.35 and 1.42 for predicting no change", "least_change_taken_as_resolved": "0.95 eV"}}}, "warnings": ["Nothing tests how far the two crystals would react in time, or whether this interface could be grown. Other faces, endings or oxygen contents can give very different values."], "caution": "Some of these results are doubtful; see the notes after them.", "substrate": {"formula": "ThCu2P2", "space_group": "P-3m1", "lattice_lengths_A": [3.998, 3.998, 6.475], "face": "(0001)", "cells_in_the_ending": 1, "outer_planes_before_relaxing": "Cu, P at 0.6 Å, Th at 2.4 Å", "on_the_relaxed_bare_face": "each element's outermost atom lies at a depth of 0.0 Å for Cu, 0.3 Å for P and 2.1 Å for Th", "hse06_gap_eV": 0.35, "r2scan_rvv10_gap_without_spin_orbit_coupling_eV": 0.2, "spin_orbit_coupling_included": true, "bare_ionisation_energy_eV": 4.84, "bare_electron_affinity_eV": 4.49}, "film": {"formula": "HfS3", "space_group": "P2_1/m", "lattice_lengths_A": [5.096, 3.591, 8.996], "face": "(001)", "cells_in_the_ending": 1, "outer_planes_before_relaxing": "S₂, Hf at 1.6 Å, S at 2.5 Å", "on_the_relaxed_bare_face": "each element's outermost atom lies at a depth of 0.0 Å for S and 1.6 Å for Hf", "note": "The lattice lengths are the unstrained crystal's, and the bare levels the strained film's.", "hse06_gap_eV": 1.94, "r2scan_rvv10_gap_without_spin_orbit_coupling_eV": 1.41, "spin_orbit_coupling_included": true, "bare_ionisation_energy_eV": 6.41, "bare_electron_affinity_eV": 4.47}, "fit": "4 cells of HfS₃(001) on 5 of ThCu₂P₂(0001), with [010] along [1-100], in 69.2 Å² and 196 atoms; the film is strained by −1.9% and −3.6% in the plane and +2.2% along its normal", "values": {"valence_offset_eV": -0.84, "conduction_offset_eV": 0.75, "work_of_separation_J_per_m2": 0.61, "shortest_distance_across_A": 2.37, "interface_dipole_eV": 0.73, "alignment": "straddling (type I), with the lower conduction edge in ThCu₂P₂ and the higher valence edge in ThCu₂P₂"}, "standard_errors": {}, "definitions": {"valence_offset_eV": "The film's valence edge less the substrate's.", "conduction_offset_eV": "The film's conduction edge less the substrate's.", "work_of_separation_J_per_m2": "The energy to part the interface into two relaxed slabs, with the film still strained.", "shortest_distance_across_A": "The shortest distance between an atom of the substrate and one of the film.", "interface_dipole_eV": "How far joining raises the film's levels against the substrate's, from where a common vacuum level puts them."}, "search": ["the learned potential PET-MAD, with D3's dispersion, relaxed 32 placings, and has a work of separation of 0.91 J/m² for this one", "ThCu₂P₂ ends, before relaxing and in one cell of its face, in Cu, P at 0.6 Å, Th at 2.4 Å", "HfS₃ ends, before relaxing and in one cell of its face, in S₂, Hf at 1.6 Å, S at 2.5 Å"], "other_endings": [], "bonding": "shortest distance across 2.37 Å (S–Cu, the film's atom first); contacts within 1.17 times their covalent radii and 0.7 Å of both atoms' shortest: S–Cu 8.7 per nm² at 2.37–2.52 Å", "structure": {"cell_A": [[0.0, 6.924, 0.0], [-9.995, -3.462, 0.0], [0.0, 0.0, 64.0]], "symbols": "Cu P Th P Cu Cu P Th P Cu Cu P Th P Cu Cu P Th P Cu Cu P Th P Cu Cu P Th P Cu Cu P Th P Cu Cu P Th P Cu Cu P Th P Cu Cu P Th P Cu Cu P Th P Cu Cu P Th P Cu Cu P Th P Cu Cu P Th P Cu Cu P Th P Cu Cu P Th P Cu Cu P Th P Cu Cu P Th P Cu Cu P Th P Cu Cu P Th P Cu S S Hf S S Hf S S S S Hf S S Hf S S S S Hf S S Hf S S S S Hf S S Hf S S S S Hf S S Hf S S S S Hf S S Hf S S S S Hf S S Hf S S S S Hf S S Hf S S S S Hf S S Hf S S S S Hf S S Hf S S S S Hf S S Hf S S S S Hf S S Hf S S", "substrate_atoms": 100, "positions_from_the_learned_potential_A": [[-6.0, 1.15, 6.9], [-8.0, 2.31, 7.12], [-8.0, -0.0, 8.91], [-6.0, 1.15, 10.63], [-8.0, 2.31, 11.27], [-6.0, 1.15, 13.03], [-8.0, 2.31, 13.65], [-8.0, 0.0, 15.39], [-6.0, 1.15, 17.13], [-8.0, 2.31, 17.75], [-6.0, 1.15, 19.51], [-8.0, 2.31, 20.12], [-8.0, 0.0, 21.87], [-6.0, 1.15, 23.61], [-8.0, 2.31, 24.22], [-5.98, 1.5, 26.0], [-7.99, 2.63, 26.6], [-7.99, 0.3, 28.35], [-5.99, 1.44, 29.95], [-7.93, 2.64, 30.65], [-2.0, 1.15, 6.9], [-4.0, 2.31, 7.12], [-4.0, -0.0, 8.91], [-2.0, 1.15, 10.63], [-4.0, 2.31, 11.27], [-2.0, 1.15, 13.03], [-4.0, 2.31, 13.65], [-4.0, 0.0, 15.39], [-2.0, 1.15, 17.13], [-4.0, 2.31, 17.75], [-2.0, 1.15, 19.51], [-4.0, 2.31, 20.12], [-4.0, 0.0, 21.87], [-2.0, 1.15, 23.61], [-4.0, 2.31, 24.22], [-1.98, 1.49, 26.01], [-3.98, 2.63, 26.6], [-3.98, 0.3, 28.37], [-1.99, 1.46, 30.03], [-4.04, 2.62, 30.57], [-4.0, 4.61, 6.9], [-6.0, -1.15, 7.12], [-6.0, 3.46, 8.91], [-4.0, 4.62, 10.63], [-6.0, -1.15, 11.27], [-4.0, 4.62, 13.03], [-6.0, -1.15, 13.65], [-6.0, 3.46, 15.39], [-4.0, 4.62, 17.13], [-6.0, -1.15, 17.75], [-4.0, 4.62, 19.51], [-6.0, -1.15, 20.12], [-6.0, 3.46, 21.87], [-4.0, 4.62, 23.61], [-6.0, -1.15, 24.22], [-3.98, 4.96, 26.0], [-5.98, -0.83, 26.6], [-5.98, 3.78, 28.34], [-3.99, 4.92, 30.01], [-6.05, -0.8, 30.71], [-8.0, -2.31, 6.9], [-0.0, 2.31, 7.12], [-0.0, -0.0, 8.91], [-8.0, -2.31, 10.63], [0.0, 2.31, 11.27], [-8.0, -2.31, 13.03], [0.0, 2.31, 13.65], [0.0, 0.0, 15.39], [-8.0, -2.31, 17.13], [0.0, 2.31, 17.75], [-8.0, -2.31, 19.51], [0.0, 2.31, 20.12], [0.0, 0.0, 21.87], [-8.0, -2.31, 23.61], [0.0, 2.31, 24.22], [-7.98, -1.97, 26.0], [-9.99, -0.84, 26.6], [-9.99, -3.16, 28.37], [-7.97, -2.02, 29.99], [-9.92, -0.85, 30.52], [-0.0, 4.61, 6.9], [-2.0, 5.77, 7.12], [-2.0, 3.46, 8.91], [-0.0, 4.62, 10.63], [-2.0, 5.77, 11.27], [0.0, 4.62, 13.03], [-2.0, 5.77, 13.65], [-2.0, 3.46, 15.39], [0.0, 4.62, 17.13], [-2.0, 5.77, 17.75], [0.0, 4.62, 19.51], [-2.0, 5.77, 20.12], [-2.0, 3.46, 21.87], [0.0, 4.62, 23.61], [-2.0, 5.77, 24.22], [-9.98, 1.49, 26.0], [-1.98, 6.09, 26.6], [-1.99, 3.77, 28.38], [-9.96, 1.46, 30.02], [-1.98, 6.07, 30.6], [-1.62, 1.04, 57.09], [-4.54, 1.02, 57.1], [-5.57, -0.7, 55.5], [-3.07, -0.7, 54.59], [-5.57, 1.03, 53.62], [-3.07, 1.03, 52.71], [-4.11, -0.7, 51.13], [-2.04, 6.21, 51.11], [-5.45, 1.05, 48.0], [-3.37, 1.02, 48.0], [-4.41, -0.7, 46.41], [-1.91, 6.22, 45.49], [-4.41, 1.03, 44.52], [-1.92, 1.03, 43.6], [-2.96, -0.7, 42.01], [-5.88, -0.71, 42.0], [-4.3, 1.05, 38.88], [-2.22, 1.02, 38.89], [-3.25, -0.7, 37.29], [-5.74, -0.71, 36.36], [-3.25, 1.04, 35.43], [-5.74, 0.99, 34.44], [-2.16, -0.7, 32.96], [-4.35, -0.69, 33.01], [-6.61, 4.5, 57.09], [-9.53, -2.44, 57.1], [-0.57, 6.22, 55.5], [-8.07, 2.76, 54.59], [-0.57, 1.03, 53.62], [-8.07, -2.44, 52.71], [-9.11, 2.77, 51.13], [-7.04, 2.75, 51.11], [-0.45, 1.05, 48.0], [-8.37, -2.44, 48.0], [-9.41, 2.76, 46.41], [-6.91, 2.76, 45.49], [-9.41, -2.43, 44.52], [-6.91, 4.49, 43.6], [-7.96, 2.77, 42.01], [-0.88, 6.21, 42.0], [-9.29, -2.41, 38.88], [-7.22, -2.44, 38.89], [-8.25, 2.76, 37.29], [-0.76, 6.23, 36.4], [-8.25, -2.42, 35.42], [-0.76, 0.99, 34.48], [-6.9, 2.76, 32.92], [-9.52, 2.77, 33.06], [-1.62, 4.5, 57.09], [-4.54, 4.48, 57.1], [-5.57, 2.76, 55.5], [-3.07, 2.76, 54.59], [-5.57, 4.49, 53.62], [-3.07, 4.49, 52.71], [-4.11, 2.77, 51.13], [-2.04, 2.75, 51.11], [-5.45, 4.51, 48.0], [-3.37, 4.48, 48.0], [-4.41, 2.76, 46.41], [-1.91, 2.76, 45.49], [-4.41, 4.49, 44.52], [-1.92, 4.49, 43.6], [-2.96, 2.77, 42.01], [-5.88, 2.75, 42.0], [-4.3, 4.51, 38.88], [-2.22, 4.48, 38.89], [-3.25, 2.76, 37.29], [-5.76, 2.77, 36.32], [-3.25, 4.48, 35.43], [-5.74, 4.54, 34.43], [-1.87, 2.78, 33.07], [-4.72, 2.75, 32.84], [-6.61, 1.04, 57.09], [-9.53, 1.02, 57.1], [-0.57, 2.76, 55.5], [-8.07, -0.7, 54.59], [-0.57, 4.49, 53.62], [-8.07, 1.03, 52.71], [-9.11, -0.7, 51.13], [-7.04, -0.71, 51.11], [-0.45, 4.51, 48.0], [-8.37, 1.02, 48.0], [-9.41, -0.7, 46.41], [-6.91, -0.7, 45.49], [-9.41, 1.03, 44.52], [-6.91, 1.03, 43.6], [-7.96, -0.7, 42.01], [-0.88, 2.75, 42.0], [-9.29, 1.05, 38.88], [-7.22, 1.02, 38.89], [-8.25, -0.7, 37.29], [-0.74, 2.76, 36.36], [-8.25, 1.02, 35.42], [-0.76, 4.54, 34.49], [-6.97, -0.7, 32.95], [-9.74, -0.71, 32.86]], "relaxed_positions_A": [[-6.0, 1.15, 6.9], [-8.0, 2.31, 7.12], [-8.0, -0.0, 8.91], [-6.0, 1.15, 10.63], [-8.0, 2.31, 11.27], [-6.0, 1.15, 13.03], [-8.0, 2.31, 13.65], [-8.0, 0.0, 15.39], [-6.0, 1.15, 17.13], [-8.0, 2.31, 17.75], [-6.0, 1.15, 19.51], [-8.0, 2.31, 20.12], [-8.0, 0.0, 21.87], [-6.0, 1.15, 23.61], [-8.0, 2.31, 24.22], [-5.98, 1.25, 25.98], [-7.99, 2.39, 26.59], [-7.99, 0.08, 28.37], [-5.99, 1.21, 30.02], [-7.94, 2.4, 30.59], [-2.0, 1.15, 6.9], [-4.0, 2.31, 7.12], [-4.0, -0.0, 8.91], [-2.0, 1.15, 10.63], [-4.0, 2.31, 11.27], [-2.0, 1.15, 13.03], [-4.0, 2.31, 13.65], [-4.0, 0.0, 15.39], [-2.0, 1.15, 17.13], [-4.0, 2.31, 17.75], [-2.0, 1.15, 19.51], [-4.0, 2.31, 20.12], [-4.0, 0.0, 21.87], [-2.0, 1.15, 23.61], [-4.0, 2.31, 24.22], [-1.99, 1.24, 25.98], [-3.98, 2.39, 26.59], [-3.99, 0.08, 28.37], [-2.0, 1.24, 30.07], [-4.04, 2.39, 30.59], [-4.0, 4.61, 6.9], [-6.0, -1.15, 7.12], [-6.0, 3.46, 8.91], [-4.0, 4.62, 10.63], [-6.0, -1.15, 11.27], [-4.0, 4.62, 13.03], [-6.0, -1.15, 13.65], [-6.0, 3.46, 15.39], [-4.0, 4.62, 17.13], [-6.0, -1.15, 17.75], [-4.0, 4.62, 19.51], [-6.0, -1.15, 20.12], [-6.0, 3.46, 21.87], [-4.0, 4.62, 23.61], [-6.0, -1.15, 24.22], [-3.99, 4.71, 25.98], [-5.99, -1.06, 26.59], [-5.99, 3.55, 28.36], [-4.01, 4.68, 30.08], [-5.99, -1.07, 31.02], [-8.0, -2.31, 6.9], [-0.0, 2.31, 7.12], [-0.0, -0.0, 8.91], [-8.0, -2.31, 10.63], [0.0, 2.31, 11.27], [-8.0, -2.31, 13.03], [0.0, 2.31, 13.65], [0.0, 0.0, 15.39], [-8.0, -2.31, 17.13], [0.0, 2.31, 17.75], [-8.0, -2.31, 19.51], [0.0, 2.31, 20.12], [0.0, 0.0, 21.87], [-8.0, -2.31, 23.61], [0.0, 2.31, 24.22], [-7.98, -2.22, 25.98], [-9.99, -1.07, 26.59], [-9.99, -3.39, 28.37], [-7.97, -2.24, 30.09], [-9.95, -1.08, 30.58], [-0.0, 4.61, 6.9], [-2.0, 5.77, 7.12], [-2.0, 3.46, 8.91], [-0.0, 4.62, 10.63], [-2.0, 5.77, 11.27], [0.0, 4.62, 13.03], [-2.0, 5.77, 13.65], [-2.0, 3.46, 15.39], [0.0, 4.62, 17.13], [-2.0, 5.77, 17.75], [0.0, 4.62, 19.51], [-2.0, 5.77, 20.12], [-2.0, 3.46, 21.87], [0.0, 4.62, 23.61], [-2.0, 5.77, 24.22], [-9.98, 1.24, 25.98], [-1.99, 5.85, 26.59], [-1.98, 3.54, 28.37], [-9.98, 1.24, 30.07], [-2.03, 5.84, 30.58], [-1.86, 0.85, 57.18], [-4.78, 0.83, 57.19], [-5.82, -0.89, 55.6], [-3.32, -0.89, 54.69], [-5.82, 0.84, 53.71], [-3.32, 0.84, 52.81], [-4.36, -0.89, 51.22], [-2.29, 6.02, 51.21], [-5.7, 0.86, 48.09], [-3.62, 0.83, 48.09], [-4.66, -0.89, 46.5], [-2.16, 6.03, 45.58], [-4.66, 0.84, 44.61], [-2.16, 0.84, 43.69], [-3.21, -0.89, 42.11], [-6.13, -0.9, 42.09], [-4.54, 0.86, 38.98], [-2.47, 0.83, 38.98], [-3.5, -0.89, 37.39], [-6.0, -0.89, 36.44], [-3.51, 0.83, 35.5], [-6.0, 0.8, 34.51], [-2.09, -0.9, 32.95], [-4.69, -0.88, 33.04], [-6.86, 4.31, 57.18], [-9.78, -2.63, 57.19], [-0.82, 6.03, 55.6], [-8.32, 2.57, 54.69], [-0.82, 0.84, 53.71], [-8.32, -2.63, 52.81], [-9.36, 2.58, 51.22], [-7.28, 2.56, 51.21], [-0.7, 0.86, 48.09], [-8.62, -2.63, 48.09], [-9.66, 2.57, 46.5], [-7.16, 2.57, 45.58], [-9.66, -2.62, 44.61], [-7.16, 4.3, 43.69], [-8.2, 2.58, 42.11], [-1.13, 6.02, 42.09], [-9.54, -2.6, 38.98], [-7.46, -2.63, 38.98], [-8.5, 2.57, 37.39], [-1.01, 6.04, 36.48], [-8.5, -2.61, 35.5], [-1.01, 0.84, 34.58], [-7.08, 2.56, 32.94], [-9.86, 2.59, 33.14], [-1.86, 4.31, 57.18], [-4.78, 4.29, 57.19], [-5.82, 2.57, 55.6], [-3.32, 2.57, 54.69], [-5.82, 4.3, 53.71], [-3.32, 4.3, 52.81], [-4.36, 2.58, 51.22], [-2.29, 2.56, 51.21], [-5.7, 4.32, 48.09], [-3.62, 4.29, 48.09], [-4.66, 2.57, 46.5], [-2.16, 2.57, 45.58], [-4.66, 4.3, 44.61], [-2.16, 4.3, 43.69], [-3.21, 2.58, 42.11], [-6.13, 2.56, 42.09], [-4.54, 4.32, 38.98], [-2.47, 4.29, 38.98], [-3.5, 2.57, 37.39], [-6.0, 2.58, 36.41], [-3.5, 4.31, 35.5], [-6.0, 4.34, 34.5], [-2.13, 2.59, 33.13], [-4.93, 2.56, 32.94], [-6.86, 0.85, 57.18], [-9.78, 0.83, 57.19], [-0.82, 2.57, 55.6], [-8.32, -0.89, 54.69], [-0.82, 4.3, 53.71], [-8.32, 0.84, 52.81], [-9.36, -0.89, 51.22], [-7.28, -0.9, 51.21], [-0.7, 4.32, 48.09], [-8.62, 0.83, 48.09], [-9.66, -0.89, 46.5], [-7.16, -0.89, 45.58], [-9.66, 0.84, 44.61], [-7.16, 0.84, 43.69], [-8.2, -0.89, 42.11], [-1.13, 2.56, 42.09], [-9.54, 0.86, 38.98], [-7.46, 0.83, 38.98], [-8.5, -0.89, 37.39], [-0.99, 2.57, 36.48], [-8.5, 0.83, 35.5], [-1.0, 4.31, 34.58], [-7.3, -0.88, 33.04], [-9.93, -0.9, 32.94]], "largest_force_eV_per_A": 0.067}, "notes_on_the_results": {"warnings": ["The joined cell has next to no gap in r²SCAN, so the offsets depend on how the states there are filled."]}, "run_times": ["structure search with the learned potential PET-MAD and D3 (196 atoms): 208 s on 16 vCPUs (Intel Xeon).", "r²SCAN+rVV10 potentials and edges of a bulk crystal in our DFT code, 2 runs (5 to 8 atoms): 7 to 8 s each on 16 vCPUs (AMD EPYC, Intel Xeon).", "HSE06 band edges of a bulk crystal in our DFT code, 2 runs (5 to 8 atoms): 13 s each on 16 vCPUs (Intel Xeon).", "r²SCAN+rVV10 relaxation of a slab in our DFT code, 5 runs (96 to 196 atoms): 135 to 3,936 s each on 16 vCPUs (Intel Xeon).", "r²SCAN+rVV10 single point of a slab in our DFT code, 3 runs (96 to 196 atoms): 39 to 561 s each on 16 vCPUs (Intel Xeon)."]}